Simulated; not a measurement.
{"title": "Electromigration barriers: the Al vacancy in Al3Hf", "crystal": {"formula": "Al3Hf", "structure": "D022", "space group": "I4/mmm (139)", "r²SCAN conventional cell's edges in Å, and its angles": [3.922, 3.922, 8.856, 90.0, 90.0, 90.0]}, "method": "Plane-wave PAW DFT in our DFT code, in a periodic cell of 108 sites, at the perfect crystal's lattice at 0 K, with no spin–orbit coupling or zero-point energy. The learned potential PET-MAD proposed the starting structures, and gives none of the values. Structures and vibrations are r²SCAN's, without spin, with 0.25 eV of Gaussian smearing and k-points about 0.24 Å⁻¹ apart. Energies are single points on an interpolated mesh that is three times as fine, extrapolated from 0.15 eV of smearing to none, each with a search for lower electronic and magnetic states at 0.38 Å⁻¹. PBEsol and RPBE take those structures, scaled to their own volumes of the crystal. The smooth cutoff's middle is 360 eV in r²SCAN and 360 eV in the others. Each energy is corrected to zero pressure, by r²SCAN's stress and bulk modulus.", "lab_check": "This method missed its lab check. The main method differed from the measured values of 12 energies of vacancies' formation and migration by 12% on average; 5 elements' activation energies of self-diffusion by 3% on average; 5 elements' diffusion coefficients at high temperatures by a factor of 6.9 on average (all too low); 7 tracers' activation energies in compounds by 27% on average (5 too high); and 4 tracers' diffusion coefficients in compounds by a factor of 110 on average (all too low). Those are in Al, Co, Cu, Mo, MoSi2, Ni2Si, Ni3Al, NiAl, TiAl and W, and we found no firm value for Ru, Rh or Ir. Only the compounds' tracers were outside our limits. Compounds were taken as exactly stoichiometric, though a slight excess of one element can move their energies by more than these misses.", "our_tests": "In r²SCAN, in five or six crystals of high symmetry, cells of over twice the size moved 24 single defects' formation energies by 2% on average (0.13 eV at most), and 10 vacancies' barriers by 2% (0.08 eV). One of those cells' 9 searches for an interstitial missed its lowest form, by 0.2 eV. Denser k-points moved such energies by under 1% on average, and prefactors by up to threefold. A second search, on another potential, repeated 20 of 20 defects' barriers, and VASP's single points differed on 13 by under 1% on average (0.04 eV at most). A search can still miss a lower form or route. ", "about": "As this defect travels it carries 1 Al atom the other way. A migration barrier is the highest saddle of the lowest route found on which the defect advances without end, over the lowest form that has the same atoms, which needn't lie on that route. How much it carries depends on its number too, so the activation energy adds its formation energy, with atoms taken from or given to the bulk. That is an effective energy at 300 °C, with the chemical potentials that the bulk's single defects set at the exact composition. Rates are from classical harmonic transition-state theory, with the forms in equilibrium with each other, and are poor for barriers under about 0.15 eV. All methods use r²SCAN's vibrations of all the free atoms, in which any mode under 1.0 THz counts as that, but for a saddle's unstable one. Diffusion is that of a walk on the listed hops. A hop with no prefactor of its own takes that of r²SCAN's limiting one, and a form with no vibrations of its own takes the entropy of r²SCAN's lowest. The walk's count of parallel paths can be threefold off. The temperatures stand for a working chip, an accelerated test and the hottest step in making its wiring, at zero pressure. The current's force isn't calculated here. Lengths are in Å, volumes in Å³, charges in e and moments in μB. Bader charges are rough, and are left out where the program found their basins unstable.", "search": {"about": "The potential tried hops of near atoms of either element into an empty site, and of two in a chain where one alone fell back. The defect had to stay within about 5 Å across, with at most three further misplaced atoms or empty sites. It sought no saddle over 7 eV. r²SCAN screened the likely hops by single points, and refined the lowest routes by climbing-image elastic bands.", "on the potential": {"forms": 11, "elastic bands": 16}, "in r²SCAN": {"single points": 7, "relaxations": 2, "elastic bands": 2}}, "effective formation energy of its lowest form, eV": {"r²SCAN": 2.15, "PBEsol": 2.24, "RPBE": 1.94, "spread": "0.31 eV, or 15% of their mean size"}, "supercell": [[-11.7659, 0.0, 0.0], [0.0, 11.7659, 0.0], [5.883, -5.883, -13.2842]], "perfect crystal, in r²SCAN": {"Al": {"mean Bader charge": -0.24, "mean Bader volume": 17.03}, "Hf": {"mean Bader charge": 0.74, "mean Bader volume": 17.1}}, "forms, with energies over each method's lowest": [{"form": 1, "energy, eV": {"r²SCAN": 0.0, "PBEsol": 0.0, "RPBE": 0.0}, "in r²SCAN": {"parts": [{"part": "Al vacancy", "site's multiplicity and symmetry": "2, 4/mmm", "neighbours": {"Hf": "4 at 2.75", "Al": "8 at 2.95"}, "neighbours in the perfect cell": {"Hf": "4 at 2.77", "Al": "8 at 2.96"}, "neighbours' mean Bader charges": {"Hf": 0.84, "Al": -0.28}}], "structure": {"elements, in order": "Al80Hf27", "positions": [[-1.97, 7.8442, -6.6362], [-3.9219, -1.97, -6.6362], [-0.0269, 7.8441, -4.4281], [1.9611, 7.8439, -6.6474], [0.0004, -1.9627, -6.6402], [-7.817, 7.8438, -4.4282], [-5.8739, 7.8439, -6.6362], [-7.8442, -1.9627, -6.6401], [-5.8831, 9.8051, -0.0216], [-3.922, 9.7958, -2.22], [-5.8812, 0.0002, -2.216], [-3.922, -0.027, -4.4281], [-1.9626, 0.0002, -6.6401], [-3.9219, 1.9609, -6.6474], [-1.9608, 9.8052, -0.022], [0.0004, 9.8034, -2.216], [-1.9627, 0.0002, -2.216], [-0.0023, -0.0025, -4.4282], [1.9611, 0.0007, -6.64], [0.0007, 1.9609, -6.64], [-9.8049, 9.8058, -0.004], [-7.8441, 9.8032, -2.216], [-9.8048, 0.0007, -2.2161], [-7.8413, -0.0024, -4.4279], [-5.8813, 0.0003, -6.6401], [-7.8446, 1.961, -6.64], [-1.9608, 5.8829, -8.8342], [-0.0004, 5.8827, -11.0701], [-1.9618, -3.9219, -11.0643], [-5.8837, 1.961, -0.0039], [-3.9219, 1.9609, -2.2087], [-5.8812, 3.9218, -2.216], [-3.9218, 3.9489, -4.428], [-1.9626, 3.9216, -6.6401], [-3.9219, 5.892, -6.6362], [1.961, 5.8821, -8.8521], [3.9223, 5.8825, -11.0702], [1.9611, -3.922, -11.0701], [-1.9602, 1.9609, -0.004], [0.0007, 1.9609, -2.2161], [-1.9626, 3.9217, -2.216], [-0.0025, 3.9243, -4.4279], [1.9609, 3.9212, -6.64], [0.0002, 5.8847, -6.6401], [-5.8831, 5.8827, -8.8344], [-3.9218, 5.8838, -11.0643], [-5.8821, -3.922, -11.0644], [-9.8049, 1.961, 0.0129], [-7.8445, 1.9611, -2.2161], [-9.8049, 3.9212, -2.2161], [-7.8415, 3.9244, -4.4282], [-5.8812, 3.9217, -6.6401], [-7.8442, 5.8845, -6.6401], [-1.9608, -1.9608, -8.8345], [-0.0002, -1.9606, -11.0702], [-1.9606, -0.0004, -11.0702], [-5.8831, 5.8828, -0.0219], [-3.9219, 5.892, -2.2198], [-5.8739, 7.8438, -2.2199], [1.9611, -1.9602, -8.8521], [3.9224, -1.9607, -11.0701], [1.961, 0.0008, -11.0759], [-1.9607, 5.8828, -0.0215], [0.0003, 5.8846, -2.216], [-1.9699, 7.844, -2.2199], [-5.8832, -1.9608, -8.8343], [-3.9221, -1.9617, -11.0644], [-5.8833, -0.0003, -11.0701], [-9.805, 5.8822, -0.004], [-7.8443, 5.8846, -2.216], [-9.8049, 7.844, -2.2088], [-1.9601, 1.9609, -8.8522], [0.0008, 1.9608, -11.076], [-1.9606, 3.9223, -11.0701], [1.961, 1.961, -8.869], [3.9212, 1.9612, -11.0759], [1.9609, 3.9212, -11.076], [-5.8837, 1.9611, -8.8522], [-3.922, 1.961, -11.0702], [-5.8833, 3.9224, -11.0702], [-3.922, -3.9219, -8.8569], [-0.0015, -3.9219, -8.8556], [3.9236, -3.9221, -8.8556], [-5.8651, -1.979, -4.428], [-3.922, -0.0016, -8.8556], [-1.9787, -1.9787, -4.4281], [0.0032, 0.003, -8.8562], [1.9612, -1.974, -4.428], [3.9189, 0.0032, -8.8562], [-7.847, 0.0031, 0.0001], [-5.8698, 1.9611, -4.4281], [-3.9218, 3.9235, -8.8556], [-3.922, -0.0016, -0.0005], [-1.974, 1.9608, -4.4281], [0.003, 3.9189, -8.8562], [0.0032, 0.0031, 0.0001], [1.9611, 1.9609, -4.428], [3.9189, 3.9189, -8.8562], [-7.847, 3.9189, 0.0001], [-5.865, 5.9007, -4.4281], [-3.9219, 3.9236, -0.0005], [-1.9788, 5.9009, -4.428], [0.0031, 3.9188, 0.0001], [1.9609, 5.8959, -4.4281], [-7.8424, 7.8439, -0.0005], [-3.9219, 7.844, 0.0007], [-0.0015, 7.844, -0.0005]]}}}, {"form": 2, "energy, eV": {"r²SCAN": 0.47, "PBEsol": 0.4, "RPBE": 0.44}, "in r²SCAN": {"parts": [{"part": "Al vacancy", "site's multiplicity and symmetry": "4, -4m2"}]}}], "hops, with energies likewise": [{"hop": 1, "from form": 2, "to form": 1, "moves": ["Al goes 2.86 Å along about ⟨20-1⟩, from Al's site to Al's site"], "saddle, eV": {"r²SCAN": 1.26, "PBEsol": 1.16, "RPBE": 1.1}, "r²SCAN Vineyard prefactor from form 1, THz": 8.2}, {"hop": 2, "from form": 2, "to form": 2, "moves": ["Al goes 2.8 Å along about ⟨1-10⟩, from Al's site to Al's site"], "saddle, eV": {"r²SCAN": 1.26, "PBEsol": 1.06, "RPBE": 1.09}, "r²SCAN Vineyard prefactor from form 1, THz": 32.0}], "directions": {"in the basal plane": {"the hops in one period of r²SCAN's route, each in some orientation and sense": [1, 1], "limiting hop": {"r²SCAN": 1, "PBEsol": 2, "RPBE": 2}, "migration barrier, eV": {"r²SCAN": 1.26, "PBEsol": 1.06, "RPBE": 1.09, "spread": "0.20 eV, or 18% of their mean size"}, "activation energy, with its formation, eV": {"r²SCAN": 3.41, "PBEsol": 3.31, "RPBE": 3.02, "spread": "0.39 eV, or 12% of their mean size"}, "r²SCAN migration volume": 4.2, "rates": {"r²SCAN unstable mode, i THz": 4.3, "r²SCAN Vineyard prefactor from form 1, in the fixed cell, THz": 8.2, "prefactor with thermal expansion, as used, THz": 26.0, "prefactor in a method with another limiting hop or lowest form, from r²SCAN's vibrations of those, with thermal expansion, as used, THz": {"PBEsol": 73.0, "RPBE": 73.0}, "log10 of the passages over one such saddle each way, per second, over the number of defects in the lowest form": {"100 °C": {"r²SCAN": -3.6, "PBEsol": -0.5, "RPBE": -0.8, "spread": 3.1}, "300 °C": {"r²SCAN": 2.3, "PBEsol": 4.5, "RPBE": 4.3, "spread": 2.2}, "400 °C": {"r²SCAN": 4.0, "PBEsol": 5.9, "RPBE": 5.7, "spread": 1.9}}}, "log10 of the defect's own diffusion coefficient at 300 °C, in cm²/s": {"r²SCAN": -11.9, "PBEsol": -10.3, "RPBE": -10.4}, "limiting saddle, in r²SCAN": {"moving atoms": [{"element": "Al", "off the straight line": 0.37, "neighbours": {"Al": "2 at 2.47, 1 at 2.80", "Hf": "2 at 2.76, 1 at 3.05"}}], "structure": {"elements, in order": "Al80Hf27", "positions": [[-3.2024, 7.8439, -5.8565], [-3.9691, -1.7278, -6.7051], [-0.0733, 7.8439, -4.5314], [1.9446, 7.8439, -6.6484], [-0.0247, -1.968, -6.6287], [-7.811, 7.8439, -4.4163], [-5.8818, 7.844, -6.6596], [-7.8364, -1.9603, -6.6371], [-5.8769, 9.8048, -0.0135], [-3.9049, 9.8, -2.2122], [-5.8793, -0.0055, -2.2099], [-3.9316, 0.0129, -4.376], [-1.928, 0.0356, -6.6338], [-3.9285, 1.9609, -6.6329], [-1.9551, 9.8063, -0.022], [-0.0016, 9.7977, -2.2147], [-1.9518, 0.0175, -2.1956], [0.0246, 0.0105, -4.4169], [1.956, -0.0219, -6.6317], [0.0332, 1.961, -6.6361], [-9.7982, 9.8055, -0.0069], [-7.8306, 9.7987, -2.2163], [-9.7933, -0.0039, -2.2097], [-7.8298, -0.0281, -4.4154], [-5.9291, 0.0397, -6.6376], [-7.8776, 1.961, -6.6388], [-1.9709, 5.8851, -8.7553], [-0.0033, 5.8931, -11.0542], [-1.9659, -3.922, -11.0478], [-5.883, 1.961, 0.0066], [-3.9273, 1.961, -2.1966], [-5.8793, 3.9275, -2.2099], [-3.9316, 3.909, -4.3761], [-1.928, 3.8863, -6.6338], [-3.9691, 5.6497, -6.7051], [1.9627, 5.8878, -8.8465], [3.9246, 5.8808, -11.0694], [1.9679, -3.922, -11.0652], [-1.9553, 1.961, 0.0093], [0.0197, 1.961, -2.2091], [-1.9518, 3.9044, -2.1956], [0.0246, 3.9115, -4.4169], [1.956, 3.9438, -6.6317], [-0.0247, 5.8899, -6.6287], [-5.8818, 5.8633, -8.8806], [-3.9112, 5.8798, -11.0571], [-5.8745, -3.922, -11.0634], [-9.7946, 1.961, 0.022], [-7.8358, 1.961, -2.206], [-9.7933, 3.9258, -2.2098], [-7.8298, 3.9501, -4.4153], [-5.9291, 3.8822, -6.6376], [-7.8364, 5.8823, -6.6371], [-1.9709, -1.9632, -8.7553], [-0.0033, -1.9712, -11.0542], [-1.9519, -0.0047, -11.0669], [-5.8769, 5.8831, -0.0135], [-3.9049, 5.8879, -2.2122], [-5.8624, 7.8439, -2.2097], [1.9627, -1.9659, -8.8465], [3.9246, -1.9589, -11.0694], [1.9632, -0.0014, -11.0744], [-1.9551, 5.8816, -0.022], [-0.0016, 5.8902, -2.2147], [-1.9571, 7.8439, -2.2287], [-5.8818, -1.9414, -8.8807], [-3.9112, -1.9578, -11.0571], [-5.8865, 0.0028, -11.0791], [-9.7982, 5.8824, -0.0069], [-7.8306, 5.8892, -2.2163], [-9.8069, 7.844, -2.212], [-1.9401, 1.961, -8.8622], [0.0061, 1.961, -11.0755], [-1.9519, 3.9266, -11.0669], [1.9588, 1.961, -8.8673], [3.9192, 1.961, -11.0787], [1.9632, 3.9233, -11.0744], [-5.8982, 1.961, -8.876], [-3.9163, 1.961, -11.0859], [-5.8864, 3.9192, -11.0791], [-3.932, -3.922, -8.8138], [-0.0052, -3.922, -8.8416], [3.9388, -3.922, -8.8491], [-5.8167, -2.0068, -4.4401], [-3.9191, 0.0317, -8.8749], [-1.9725, -1.9091, -4.4146], [0.0086, -0.0018, -8.8536], [1.9567, -1.9852, -4.4225], [3.913, 0.004, -8.8573], [-7.8395, 0.0017, 0.0061], [-5.895, 1.961, -4.4189], [-3.9191, 3.8902, -8.8749], [-3.9213, 0.0018, 0.0086], [-1.9551, 1.961, -4.4181], [0.0086, 3.9237, -8.8536], [0.011, 0.0042, 0.0059], [1.9892, 1.961, -4.4178], [3.913, 3.9179, -8.8573], [-7.8395, 3.9203, 0.0061], [-5.8167, 5.9288, -4.4401], [-3.9213, 3.9202, 0.0086], [-1.9725, 5.831, -4.4146], [0.011, 3.9177, 0.0059], [1.9567, 5.9071, -4.4225], [-7.8352, 7.8439, -0.0027], [-3.9138, 7.8439, -0.0047], [0.0044, 7.8439, 0.0008]]}}}, "along c": {"the hops in one period of r²SCAN's route, each in some orientation and sense": [1, 1], "limiting hop": {"r²SCAN": 1, "PBEsol": 1, "RPBE": 1}, "migration barrier, eV": {"r²SCAN": 1.26, "PBEsol": 1.16, "RPBE": 1.1, "spread": "0.16 eV, or 14% of their mean size"}, "activation energy, with its formation, eV": {"r²SCAN": 3.41, "PBEsol": 3.4, "RPBE": 3.03, "spread": "0.38 eV, or 12% of their mean size"}, "r²SCAN migration volume": 4.2, "rates": {"r²SCAN unstable mode, i THz": 4.3, "r²SCAN Vineyard prefactor from form 1, in the fixed cell, THz": 8.2, "prefactor with thermal expansion, as used, THz": 26.0, "log10 of the passages over one such saddle each way, per second, over the number of defects in the lowest form": {"100 °C": {"r²SCAN": -3.6, "PBEsol": -2.2, "RPBE": -1.4, "spread": 2.2}, "300 °C": {"r²SCAN": 2.3, "PBEsol": 3.3, "RPBE": 3.8, "spread": 1.5}, "400 °C": {"r²SCAN": 4.0, "PBEsol": 4.8, "RPBE": 5.2, "spread": 1.2}}}, "log10 of the defect's own diffusion coefficient at 300 °C, in cm²/s": {"r²SCAN": -12.1, "PBEsol": -11.2, "RPBE": -10.6}, "limiting saddle, in r²SCAN": {"moving atoms": [{"element": "Al", "off the straight line": 0.37, "neighbours": {"Al": "2 at 2.47, 1 at 2.80", "Hf": "2 at 2.76, 1 at 3.05"}}], "structure": {"elements, in order": "Al80Hf27", "positions": [[-3.2024, 7.8439, -5.8565], [-3.9691, -1.7278, -6.7051], [-0.0733, 7.8439, -4.5314], [1.9446, 7.8439, -6.6484], [-0.0247, -1.968, -6.6287], [-7.811, 7.8439, -4.4163], [-5.8818, 7.844, -6.6596], [-7.8364, -1.9603, -6.6371], [-5.8769, 9.8048, -0.0135], [-3.9049, 9.8, -2.2122], [-5.8793, -0.0055, -2.2099], [-3.9316, 0.0129, -4.376], [-1.928, 0.0356, -6.6338], [-3.9285, 1.9609, -6.6329], [-1.9551, 9.8063, -0.022], [-0.0016, 9.7977, -2.2147], [-1.9518, 0.0175, -2.1956], [0.0246, 0.0105, -4.4169], [1.956, -0.0219, -6.6317], [0.0332, 1.961, -6.6361], [-9.7982, 9.8055, -0.0069], [-7.8306, 9.7987, -2.2163], [-9.7933, -0.0039, -2.2097], [-7.8298, -0.0281, -4.4154], [-5.9291, 0.0397, -6.6376], [-7.8776, 1.961, -6.6388], [-1.9709, 5.8851, -8.7553], [-0.0033, 5.8931, -11.0542], [-1.9659, -3.922, -11.0478], [-5.883, 1.961, 0.0066], [-3.9273, 1.961, -2.1966], [-5.8793, 3.9275, -2.2099], [-3.9316, 3.909, -4.3761], [-1.928, 3.8863, -6.6338], [-3.9691, 5.6497, -6.7051], [1.9627, 5.8878, -8.8465], [3.9246, 5.8808, -11.0694], [1.9679, -3.922, -11.0652], [-1.9553, 1.961, 0.0093], [0.0197, 1.961, -2.2091], [-1.9518, 3.9044, -2.1956], [0.0246, 3.9115, -4.4169], [1.956, 3.9438, -6.6317], [-0.0247, 5.8899, -6.6287], [-5.8818, 5.8633, -8.8806], [-3.9112, 5.8798, -11.0571], [-5.8745, -3.922, -11.0634], [-9.7946, 1.961, 0.022], [-7.8358, 1.961, -2.206], [-9.7933, 3.9258, -2.2098], [-7.8298, 3.9501, -4.4153], [-5.9291, 3.8822, -6.6376], [-7.8364, 5.8823, -6.6371], [-1.9709, -1.9632, -8.7553], [-0.0033, -1.9712, -11.0542], [-1.9519, -0.0047, -11.0669], [-5.8769, 5.8831, -0.0135], [-3.9049, 5.8879, -2.2122], [-5.8624, 7.8439, -2.2097], [1.9627, -1.9659, -8.8465], [3.9246, -1.9589, -11.0694], [1.9632, -0.0014, -11.0744], [-1.9551, 5.8816, -0.022], [-0.0016, 5.8902, -2.2147], [-1.9571, 7.8439, -2.2287], [-5.8818, -1.9414, -8.8807], [-3.9112, -1.9578, -11.0571], [-5.8865, 0.0028, -11.0791], [-9.7982, 5.8824, -0.0069], [-7.8306, 5.8892, -2.2163], [-9.8069, 7.844, -2.212], [-1.9401, 1.961, -8.8622], [0.0061, 1.961, -11.0755], [-1.9519, 3.9266, -11.0669], [1.9588, 1.961, -8.8673], [3.9192, 1.961, -11.0787], [1.9632, 3.9233, -11.0744], [-5.8982, 1.961, -8.876], [-3.9163, 1.961, -11.0859], [-5.8864, 3.9192, -11.0791], [-3.932, -3.922, -8.8138], [-0.0052, -3.922, -8.8416], [3.9388, -3.922, -8.8491], [-5.8167, -2.0068, -4.4401], [-3.9191, 0.0317, -8.8749], [-1.9725, -1.9091, -4.4146], [0.0086, -0.0018, -8.8536], [1.9567, -1.9852, -4.4225], [3.913, 0.004, -8.8573], [-7.8395, 0.0017, 0.0061], [-5.895, 1.961, -4.4189], [-3.9191, 3.8902, -8.8749], [-3.9213, 0.0018, 0.0086], [-1.9551, 1.961, -4.4181], [0.0086, 3.9237, -8.8536], [0.011, 0.0042, 0.0059], [1.9892, 1.961, -4.4178], [3.913, 3.9179, -8.8573], [-7.8395, 3.9203, 0.0061], [-5.8167, 5.9288, -4.4401], [-3.9213, 3.9202, 0.0086], [-1.9725, 5.831, -4.4146], [0.011, 3.9177, 0.0059], [1.9567, 5.9071, -4.4225], [-7.8352, 7.8439, -0.0027], [-3.9138, 7.8439, -0.0047], [0.0044, 7.8439, 0.0008]]}}}}, "for reference, copper's vacancy, calculated alike": {"migration barrier, eV": {"r²SCAN": 0.81, "PBEsol": 0.82, "RPBE": 0.69}, "activation energy, with its formation, eV": {"r²SCAN": 1.96, "PBEsol": 2.07, "RPBE": 1.68}}, "run_times": ["r²SCAN relaxation of the crystal, and its stresses in each functional, in our DFT code (4 atoms): 100 s on 16 vCPUs (AMD EPYC).", "r²SCAN relaxation in our DFT code, 3 runs (107 to 108 atoms): 12 to 57 s each on 16 vCPUs (AMD EPYC).", "r²SCAN single point, with a search for lower electronic states, in our DFT code (108 atoms): 334 s on 16 vCPUs (AMD EPYC).", "PBEsol single point, with a search for lower electronic states, in our DFT code (108 atoms): 207 s on 16 vCPUs (AMD EPYC).", "RPBE single point, with a search for lower electronic states, in our DFT code (108 atoms): 196 s on 16 vCPUs (AMD EPYC).", "r²SCAN vibrations in our DFT code, 5 runs (107 to 108 atoms): 12 to 299 s each on one H200.", "search for forms and paths on a learned potential (107 atoms): 263 s on 16 vCPUs (AMD EPYC).", "r²SCAN single points on proposed structures in our DFT code, 2 runs (107 atoms): 43 to 197 s each on 16 vCPUs (AMD EPYC).", "r²SCAN climbing-image elastic band in our DFT code, 2 runs (107 atoms): 21 to 26 s each on one H200.", "r²SCAN single point, with a search for lower electronic states, in our DFT code, 4 runs (107 atoms): 17 to 22 s each on one H200.", "PBEsol single point, with a search for lower electronic states, in our DFT code, 4 runs (107 atoms): 12 to 17 s each on one H200.", "RPBE single point, with a search for lower electronic states, in our DFT code, 4 runs (107 atoms): 12 to 18 s each on one H200."]}